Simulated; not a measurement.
{"material": "F-43m GaP(110) on F-43m BAs(110)", "family": "junctions of semiconductors and insulators", "design": {"substrate": "BAs", "film": "GaP", "fit": 1}, "method": "One abrupt interface between two stoichiometric slabs in vacuum, at 0 K, with the film strained to the substrate. Indices are on the axes of each space group's standard setting. Each crystal was relaxed beforehand in r²SCAN+rVV10 in VASP. The learned potential PET-MAD ranked its faces and endings, and with D3 chose the arrangement, and but for magnetic metals and some other magnets set the film's thinning and inner displacements and each slab's far face, which DFT holds as they are. r²SCAN+rVV10 in our DFT code (PAW, 480 eV, dipole correction) relaxed up to 6 Å on each side of the interface, and the same atoms of each slab alone, for up to three pairs of endings. The values are those of the pair with the highest work of separation less the cost of its two cuts, which is the potential's less what the bare slabs gain in DFT. Band edges are those of the unstrained bulk crystals in HSE06, plus any spin–orbit shift from r²SCAN in VASP, lined up by the atoms' potentials in each slab's middle, and followed to the interface along any field there.", "check_against_measurements": {"summary": "The valence offsets were compared with published measurements on 103 pairs, whatever face was measured, and the conduction offsets on 40, many of them derived from measured gaps. They were 0.91 and 0.93 eV off (root mean square). Half of the valence offsets were within 0.38 eV, but 19 missed by over 1 eV, and the worst by 3.9 eV. Sorted afterwards, those with a face that is said to be made neutral by a partly filled plane, or with a warning of a field, did no better than predicting no change, and those with a gap of over 6 eV were about 1.2 eV off. The work and the dipole are unchecked. About a fifth of the library was added after this comparison: most of its magnets, ordered alloys and semimetals, every crystal of over 24 atoms, and those with Pr, Nd or a noble gas.", "properties": {"valence offset": {"bar": "missed, with a mean error in a change of 0.92 eV, against a bar of 0.35 and 1.76 for predicting no change", "least_change_taken_as_resolved": "0.95 eV"}, "conduction offset": {"bar": "missed, with a mean error in a change of 0.70 eV, against a bar of 0.35 and 1.42 for predicting no change", "least_change_taken_as_resolved": "0.95 eV"}}}, "known_limit": "Our DFT code often warns that a k-mesh, which is shifted off Γ, lacks the crystal's symmetry. For 107 bulk crystals with that warning, the HSE06 gaps were within 0.1 eV of VASP's. Its effect on the slabs is untested.", "warnings": ["Nothing tests how far the two crystals would react in time, or whether this interface could be grown. Other faces, endings or oxygen contents can give very different values."], "substrate": {"formula": "BAs", "space_group": "F-43m", "lattice_lengths_A": [4.78, 4.78, 4.78], "face": "(110)", "cells_in_the_ending": 1, "outer_planes_before_relaxing": "BAs, BAs at 1.7 Å", "on_the_relaxed_bare_face": "each element's outermost atom lies at a depth of 0.0 Å for As and 0.5 Å for B", "hse06_gap_eV": 1.75, "r2scan_rvv10_gap_without_spin_orbit_coupling_eV": 1.34, "spin_orbit_coupling_included": true, "bare_ionisation_energy_eV": 5.45, "bare_electron_affinity_eV": 3.7}, "film": {"formula": "GaP", "space_group": "F-43m", "lattice_lengths_A": [5.434, 5.434, 5.434], "face": "(110)", "cells_in_the_ending": 1, "outer_planes_before_relaxing": "GaP, GaP at 1.9 Å", "on_the_relaxed_bare_face": "each element's outermost atom lies at a depth of 0.0 Å for P and 0.6 Å for Ga", "note": "The lattice lengths are the unstrained crystal's, and the bare levels the strained film's.", "hse06_gap_eV": 2.21, "r2scan_rvv10_gap_without_spin_orbit_coupling_eV": 1.79, "spin_orbit_coupling_included": true, "bare_ionisation_energy_eV": 5.78, "bare_electron_affinity_eV": 3.57}, "fit": "3 cells of GaP(110) on 4 of BAs(110), with [1-1-2] along [1-10], in 64.6 Å² and 172 atoms; the film is strained by +1.6% and +1.6% in the plane and −0.7% along its normal", "values": {"valence_offset_eV": -0.74, "conduction_offset_eV": -0.28, "work_of_separation_J_per_m2": 1.37, "shortest_distance_across_A": 1.97, "interface_dipole_eV": -0.4, "alignment": "staggered (type II), with the lower conduction edge in GaP and the higher valence edge in BAs"}, "standard_errors": {}, "definitions": {"valence_offset_eV": "The film's valence edge less the substrate's.", "conduction_offset_eV": "The film's conduction edge less the substrate's.", "work_of_separation_J_per_m2": "The energy to part the interface into two relaxed slabs, with the film still strained.", "shortest_distance_across_A": "The shortest distance between an atom of the substrate and one of the film.", "interface_dipole_eV": "How far joining raises the film's levels against the substrate's, from where a common vacuum level puts them."}, "search": ["the learned potential PET-MAD, with D3's dispersion, relaxed 32 placings, and has a work of separation of 1.38 J/m² for this one", "BAs ends, before relaxing and in one cell of its face, in BAs, BAs at 1.7 Å", "GaP ends, before relaxing and in one cell of its face, in GaP, GaP at 1.9 Å"], "other_endings": [], "bonding": "shortest distance across 1.97 Å (P–B, the film's atom first); contacts within 1.17 times their covalent radii and 0.7 Å of both atoms' shortest: P–B 3.1 per nm² at 1.97–1.98 Å, Ga–B 3.1 per nm² at 2.04–2.20 Å, P–As 3.1 per nm² at 2.29–2.64 Å, Ga–As 3.1 per nm² at 2.43–2.56 Å", "structure": {"cell_A": [[6.761, 0.0, 0.0], [0.0, 9.561, 0.0], [0.0, 0.0, 56.0]], "symbols": "B As B As B As B As B As B As B As B As B As B As B As B As B As B As B As B As B As B As B As B As B As B As B As B As B As B As B As B As B As B As B As B As B As B As B As B As B As B As B As B As B As B As B As B As B As B As B As B As B As B As B As B As B As B As B As B As Ga P Ga P Ga P Ga P Ga P Ga P Ga P Ga P Ga P Ga P Ga P Ga P Ga P Ga P Ga P Ga P Ga P Ga P Ga P Ga P Ga P Ga P Ga P Ga P Ga P Ga P Ga P Ga P Ga P Ga P", "substrate_atoms": 112, "positions_from_the_learned_potential_A": [[1.69, 2.12, 7.89], [6.76, 1.12, 7.37], [6.76, 4.78, 9.19], [1.69, 3.61, 9.21], [1.69, 2.38, 10.91], [0.0, 1.19, 10.89], [0.0, 0.0, 12.59], [1.69, 3.59, 12.59], [1.69, 2.39, 14.28], [0.0, 1.2, 14.28], [0.0, 0.0, 15.97], [1.69, 3.59, 15.97], [1.69, 2.39, 17.66], [0.0, 1.2, 17.66], [0.0, 4.78, 19.35], [1.69, 3.59, 19.35], [1.69, 2.39, 21.04], [0.0, 1.2, 21.04], [0.0, 0.0, 22.73], [1.69, 3.59, 22.73], [1.69, 2.39, 24.42], [0.0, 1.2, 24.42], [6.75, 0.04, 26.12], [1.71, 3.54, 26.13], [1.67, 2.34, 27.89], [6.74, 1.18, 27.87], [0.16, 9.41, 29.44], [1.52, 3.78, 29.43], [1.69, 6.9, 7.89], [6.76, 5.9, 7.37], [6.76, 9.56, 9.19], [1.69, 8.39, 9.21], [1.69, 7.16, 10.91], [0.0, 5.97, 10.89], [0.0, 4.78, 12.59], [1.69, 8.37, 12.59], [1.69, 7.17, 14.28], [0.0, 5.98, 14.28], [0.0, 4.78, 15.97], [1.69, 8.37, 15.97], [1.69, 7.17, 17.66], [0.0, 5.98, 17.66], [0.0, 9.56, 19.35], [1.69, 8.37, 19.35], [1.69, 7.17, 21.04], [0.0, 5.98, 21.04], [0.0, 4.78, 22.73], [1.69, 8.37, 22.73], [1.69, 7.17, 24.42], [0.0, 5.98, 24.42], [0.02, 4.73, 26.08], [1.67, 8.41, 26.08], [1.71, 7.21, 27.71], [0.01, 5.98, 27.68], [6.53, 4.94, 29.47], [1.87, 8.27, 29.48], [5.07, 2.12, 7.89], [3.38, 1.12, 7.37], [3.38, 4.78, 9.19], [5.07, 3.61, 9.21], [5.07, 2.38, 10.91], [3.38, 1.19, 10.89], [3.38, 0.0, 12.59], [5.07, 3.59, 12.59], [5.07, 2.39, 14.28], [3.38, 1.2, 14.28], [3.38, 0.0, 15.97], [5.07, 3.59, 15.97], [5.07, 2.39, 17.66], [3.38, 1.2, 17.66], [3.38, 4.78, 19.35], [5.07, 3.59, 19.35], [5.07, 2.39, 21.04], [3.38, 1.2, 21.04], [3.38, 0.0, 22.73], [5.07, 3.59, 22.73], [5.07, 2.39, 24.42], [3.38, 1.2, 24.42], [3.37, 0.03, 26.14], [5.08, 3.56, 26.11], [5.03, 2.42, 27.86], [3.42, 1.16, 27.92], [3.6, 9.37, 29.59], [4.86, 3.76, 29.45], [5.07, 6.9, 7.89], [3.38, 5.9, 7.37], [3.38, 9.56, 9.19], [5.07, 8.39, 9.21], [5.07, 7.16, 10.91], [3.38, 5.97, 10.89], [3.38, 4.78, 12.59], [5.07, 8.37, 12.59], [5.07, 7.17, 14.28], [3.38, 5.98, 14.28], [3.38, 4.78, 15.97], [5.07, 8.37, 15.97], [5.07, 7.17, 17.66], [3.38, 5.98, 17.66], [3.38, 9.56, 19.35], [5.07, 8.37, 19.35], [5.07, 7.17, 21.04], [3.38, 5.98, 21.04], [3.38, 4.78, 22.73], [5.07, 8.37, 22.73], [5.07, 7.17, 24.42], [3.38, 5.98, 24.42], [3.39, 4.75, 26.07], [5.06, 8.4, 26.08], [5.1, 7.1, 27.64], [3.36, 6.02, 27.65], [3.18, 4.99, 29.35], [5.32, 8.1, 29.37], [0.42, 2.58, 48.04], [5.14, 3.52, 48.63], [4.12, 2.79, 46.61], [1.88, 3.6, 46.54], [0.73, 2.79, 44.62], [5.24, 3.59, 44.65], [4.12, 2.8, 42.74], [1.88, 3.6, 42.74], [0.74, 2.8, 40.83], [5.26, 3.6, 40.83], [4.12, 2.8, 38.92], [1.88, 3.6, 38.92], [0.74, 2.8, 37.01], [5.26, 3.6, 37.01], [4.1, 2.8, 35.18], [1.9, 3.63, 35.15], [0.69, 2.73, 33.36], [5.29, 3.6, 33.34], [4.07, 2.84, 31.55], [1.92, 3.71, 31.68], [2.68, 8.95, 48.04], [0.63, 0.33, 48.63], [6.37, 9.17, 46.61], [4.13, 0.42, 46.54], [2.98, 9.16, 44.62], [0.73, 0.4, 44.65], [6.37, 9.17, 42.74], [4.13, 0.41, 42.74], [2.99, 9.17, 40.83], [0.75, 0.41, 40.83], [6.37, 9.17, 38.92], [4.13, 0.41, 38.92], [2.99, 9.17, 37.01], [0.75, 0.41, 37.01], [6.33, 9.12, 35.17], [4.13, 0.42, 35.13], [3.01, 9.17, 33.24], [0.76, 0.38, 33.33], [6.39, 0.36, 31.34], [4.04, 0.54, 31.37], [4.93, 5.76, 48.04], [2.88, 6.71, 48.63], [1.86, 5.98, 46.61], [6.39, 6.79, 46.54], [5.24, 5.97, 44.62], [2.99, 6.78, 44.65], [1.87, 5.98, 42.74], [6.39, 6.79, 42.74], [5.25, 5.98, 40.83], [3.01, 6.79, 40.83], [1.87, 5.98, 38.92], [6.39, 6.79, 38.92], [5.25, 5.98, 37.01], [3.01, 6.79, 37.01], [1.9, 6.01, 35.05], [6.39, 6.76, 35.01], [5.27, 5.95, 33.04], [3.06, 6.83, 33.11], [2.32, 6.23, 30.95], [6.39, 6.34, 30.88]], "relaxed_positions_A": [[1.69, 2.12, 7.89], [6.76, 1.12, 7.37], [6.76, 4.78, 9.19], [1.69, 3.61, 9.21], [1.69, 2.38, 10.91], [0.0, 1.19, 10.89], [0.0, 0.0, 12.59], [1.69, 3.59, 12.59], [1.69, 2.39, 14.28], [0.0, 1.2, 14.28], [0.0, 0.0, 15.97], [1.69, 3.59, 15.97], [1.69, 2.39, 17.66], [0.0, 1.2, 17.66], [0.0, 4.78, 19.35], [1.69, 3.59, 19.35], [1.69, 2.39, 21.04], [0.0, 1.2, 21.04], [0.0, 0.0, 22.73], [1.69, 3.59, 22.73], [1.69, 2.39, 24.42], [0.0, 1.2, 24.42], [6.75, 0.04, 26.12], [1.71, 3.54, 26.13], [1.67, 2.35, 27.9], [6.74, 1.19, 27.87], [0.15, 9.44, 29.45], [1.51, 3.77, 29.44], [1.69, 6.9, 7.89], [6.76, 5.9, 7.37], [6.76, 9.56, 9.19], [1.69, 8.39, 9.21], [1.69, 7.16, 10.91], [0.0, 5.97, 10.89], [0.0, 4.78, 12.59], [1.69, 8.37, 12.59], [1.69, 7.17, 14.28], [0.0, 5.98, 14.28], [0.0, 4.78, 15.97], [1.69, 8.37, 15.97], [1.69, 7.17, 17.66], [0.0, 5.98, 17.66], [0.0, 9.56, 19.35], [1.69, 8.37, 19.35], [1.69, 7.17, 21.04], [0.0, 5.98, 21.04], [0.0, 4.78, 22.73], [1.69, 8.37, 22.73], [1.69, 7.17, 24.42], [0.0, 5.98, 24.42], [0.02, 4.74, 26.09], [1.67, 8.41, 26.09], [1.71, 7.22, 27.73], [0.0, 5.98, 27.71], [6.51, 4.93, 29.5], [1.86, 8.3, 29.5], [5.07, 2.12, 7.89], [3.38, 1.12, 7.37], [3.38, 4.78, 9.19], [5.07, 3.61, 9.21], [5.07, 2.38, 10.91], [3.38, 1.19, 10.89], [3.38, 0.0, 12.59], [5.07, 3.59, 12.59], [5.07, 2.39, 14.28], [3.38, 1.2, 14.28], [3.38, 0.0, 15.97], [5.07, 3.59, 15.97], [5.07, 2.39, 17.66], [3.38, 1.2, 17.66], [3.38, 4.78, 19.35], [5.07, 3.59, 19.35], [5.07, 2.39, 21.04], [3.38, 1.2, 21.04], [3.38, 0.0, 22.73], [5.07, 3.59, 22.73], [5.07, 2.39, 24.42], [3.38, 1.2, 24.42], [3.37, 0.02, 26.14], [5.07, 3.57, 26.12], [5.03, 2.43, 27.86], [3.43, 1.16, 27.91], [3.6, 9.39, 29.59], [4.84, 3.75, 29.48], [5.07, 6.9, 7.89], [3.38, 5.9, 7.37], [3.38, 9.56, 9.19], [5.07, 8.39, 9.21], [5.07, 7.16, 10.91], [3.38, 5.97, 10.89], [3.38, 4.78, 12.59], [5.07, 8.37, 12.59], [5.07, 7.17, 14.28], [3.38, 5.98, 14.28], [3.38, 4.78, 15.97], [5.07, 8.37, 15.97], [5.07, 7.17, 17.66], [3.38, 5.98, 17.66], [3.38, 9.56, 19.35], [5.07, 8.37, 19.35], [5.07, 7.17, 21.04], [3.38, 5.98, 21.04], [3.38, 4.78, 22.73], [5.07, 8.37, 22.73], [5.07, 7.17, 24.42], [3.38, 5.98, 24.42], [3.38, 4.76, 26.08], [5.07, 8.4, 26.08], [5.1, 7.11, 27.66], [3.35, 6.02, 27.68], [3.16, 5.01, 29.39], [5.31, 8.13, 29.38], [0.43, 2.53, 48.08], [5.14, 3.47, 48.67], [4.12, 2.75, 46.65], [1.89, 3.55, 46.58], [0.74, 2.74, 44.66], [5.25, 3.54, 44.69], [4.13, 2.75, 42.77], [1.89, 3.55, 42.77], [0.75, 2.75, 40.86], [5.27, 3.55, 40.86], [4.13, 2.75, 38.96], [1.89, 3.55, 38.96], [0.75, 2.75, 37.05], [5.27, 3.55, 37.05], [4.1, 2.75, 35.2], [1.9, 3.59, 35.18], [0.71, 2.67, 33.38], [5.3, 3.57, 33.37], [4.06, 2.82, 31.58], [1.91, 3.67, 31.7], [2.68, 8.9, 48.08], [0.64, 0.28, 48.67], [6.38, 9.12, 46.65], [4.14, 0.37, 46.58], [2.99, 9.11, 44.66], [0.74, 0.35, 44.69], [6.38, 9.12, 42.77], [4.14, 0.37, 42.77], [3.0, 9.12, 40.86], [0.76, 0.37, 40.86], [6.38, 9.12, 38.96], [4.14, 0.37, 38.96], [3.0, 9.12, 37.05], [0.76, 0.37, 37.05], [6.33, 9.07, 35.19], [4.13, 0.38, 35.15], [3.01, 9.13, 33.25], [0.75, 0.32, 33.35], [6.39, 0.4, 31.35], [4.03, 0.53, 31.38], [4.94, 5.72, 48.08], [2.89, 6.66, 48.67], [1.87, 5.93, 46.65], [6.39, 6.74, 46.58], [5.24, 5.93, 44.66], [2.99, 6.73, 44.69], [1.87, 5.93, 42.77], [6.39, 6.74, 42.77], [5.25, 5.93, 40.86], [3.01, 6.74, 40.86], [1.87, 5.93, 38.96], [6.39, 6.74, 38.96], [5.25, 5.93, 37.05], [3.01, 6.74, 37.05], [1.9, 5.97, 35.07], [6.39, 6.72, 35.06], [5.29, 5.92, 33.07], [3.07, 6.79, 33.14], [2.27, 6.25, 30.98], [6.43, 6.3, 30.93]], "largest_force_eV_per_A": 0.02}, "run_times": ["structure search with the learned potential PET-MAD and D3 (172 atoms): 296 s on 16 vCPUs (AMD EPYC).", "r²SCAN+rVV10 potentials and edges of a bulk crystal in our DFT code, 2 runs (2 atoms): 3 to 4 s each on 16 vCPUs (AMD EPYC).", "HSE06 band edges of a bulk crystal in our DFT code, 2 runs (2 atoms): 8 s each on 16 vCPUs (Intel Xeon).", "r²SCAN+rVV10 relaxation of a slab in our DFT code, 3 runs (60 to 172 atoms): 24 to 419 s each on 16 vCPUs (AMD EPYC, Intel Xeon).", "r²SCAN+rVV10 single point of a slab in our DFT code, 3 runs (60 to 172 atoms): 31 to 214 s each on 16 vCPUs (AMD EPYC)."]}